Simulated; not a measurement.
{"formula": "Y6Al2CN", "space_group": "Fm-3m", "property": "electric field gradients and quadrupole couplings", "method": {"name": "r²SCAN", "program": "dft", "known_error": "In our tests on 74 crystals, 83 quadrupole couplings of various elements lay typically 10% from the measured ones, and within 25% four times in five, though small ones can be far off."}, "notes": ["The gradients are for atoms at rest. Vzz is the tensor's principal value of largest size."], "values": {"sites": {"Y": {"Vzz_1e21_V_per_m2": -19.2, "asymmetry": 0.0, "Vzz_axis": "along ⟨100⟩ (along its bonds to C and N)"}, "Al": {"Vzz_1e21_V_per_m2": 0.0}, "C": {"Vzz_1e21_V_per_m2": 0.0}, "N": {"Vzz_1e21_V_per_m2": 0.0}}}, "structure": {"cell": {"a": 9.654}, "sites": [["Y", "24e", 0.2507, 0, 0], ["Al", "8c", 0.25, 0.25, 0.25], ["C", "4a", 0, 0, 0], ["N", "4b", 0.5, 0.5, 0.5]], "relaxed_in": "r²SCAN", "starting_structure": "a guess, made by putting other elements into another crystal's structure, and relaxing or resizing it with learned potentials"}, "ground_state": {"method": "r²SCAN", "program": "dft", "energy_above_hull_meV_per_atom": 0, "magnetic_order": "none"}, "notes_on_the_results": {"notes": ["Among the atoms of Y, Vzz lies along 3 different directions."]}, "run_times": {"this_property": ["r²SCAN single point with electric field gradients (10 atoms, 12×12×12 k-mesh): 5 s on 16 vCPUs (AMD EPYC).", "r²SCAN single point with electric field gradients (10 atoms, 1,024 k-points): 13 s on 4 vCPUs (AMD EPYC).", "Together these used 2.2 vCPU-minutes."]}}